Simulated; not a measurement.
{"property": "how strain changes a point defect's energies", "host": "wurtzite GaN", "formula": "GaN", "defect": "Mn on a site of Ga paired with O on a site of N", "symbol": "Mn_Ga–O_N", "method": "Plane-wave PAW DFT, in a supercell of 300 sites with one k-point at Γ, Gaussian smearing of 0.01 eV and no symmetry, at 0 K and without vibrations, dispersion or spin–orbit coupling. Each charge starts from its own lowest site, structure and spin, which a search of many sites, rebonded shapes and random moves had found in r²SCAN and HSE06, without strain and with an older build. HSE06 relaxed the atoms to 0.005 eV/Å without strain, and to 0.01 at each strain of the series. DD-r²SCAN and r²SCAN each moved the atoms again, without strain. Each method has its own lattice and elastic constants, and its cutoff's middle is 510 eV in HSE06, 570 eV in DD-r²SCAN and 570 eV in r²SCAN. DD-r²SCAN is a dielectric-dependent global hybrid on r²SCAN, whose 18.4% of exact exchange is the inverse of r²SCAN's optical permittivity. G₀W₀ gives only the slope of the host's gap, on r²SCAN's orbitals and lattice and among 6×6×2 k-points, and warned that its gap or screening isn't converged. Each relaxed cell was searched for lower electronic states, with an open shell's net spin held. A strained one starts from the unstrained structure and magnetic order, so another form may come lower under strain. Dipoles come from the stress less the perfect supercell's, averaged over the defect's own symmetry. Charged formation energies have Kumagai and Oba's correction, with r²SCAN's static permittivity and its slope in the strain. Their dipoles take the band edge's own slope, in place of the program's estimated offset.", "known_error": "Against measurements, and as a share of their mean size, HSE06 missed the volumes of 12 dopants in Si, Ge, GaAs and diamond by 20% on average, the pressure shifts of 16 levels in Si, Ge, GaAs and InP by 19%, and the traceless dipoles of 6 defects in Si and diamond by 26%, with every clear sign right. Most of those levels' shifts are largely the band's own. No other host was checked, and so no oxide or nitride.", "definitions": "Strain and stress are positive in tension. The conventional cell's a lies along x and its b in the plane of x and y, and tensors are listed as xx, yy, zz, yz, xz and xy. The elastic dipole is minus the formation energy's slope in the strain, with the atoms' chemical potentials fixed. The relaxation volume is that energy's slope in the pressure, where 1 Å³ is 6.24 meV/GPa. It's the crystal's change of volume at a fixed number of sites. An atom's listed neighbours are only its nearest, and may leave out bonds that are over about a tenth longer. A charged defect's values depend on where its electrons go, and have the Fermi level tied to the valence band's top unless they name the conduction band. Where a strain splits either edge, dipoles and slopes take its mean, while the series takes the highest valence state and the lowest conduction one. Under biaxial strain the crystal is a film on the named plane with a free face, and under uniaxial stress a bar along the named direction with free sides, both by linear elasticity. Slopes are for the printed orientation under each equivalent plane or direction. The series takes at each sign the one that lowers the energy most, as if the defect could turn. Each charge is oriented and turned by itself, so the difference of two charges' printed slopes needn't be a level's. The values hold only for the printed form and its copies under the host's symmetry. Any form on an unlike site or along an unlike bond (basal instead of along c, or the reverse) wasn't strained, though it can lie close in energy and have slopes of the other sign.", "notes": ["At the charge +2: In the search this pair lay above its separated parts at every Fermi level, so it isn't bound, and would last only while they can't move."], "host_crystal": {"space_group": "P6_3mc", "a_b_c_Å": {"HSE06": [3.185, 3.185, 5.178], "DD-r²SCAN": [3.171, 3.171, 5.157], "r²SCAN": [3.184, 3.184, 5.184]}, "volume_per_atom_Å3": {"HSE06": 11.37, "DD-r²SCAN": 11.23, "r²SCAN": 11.38}, "bulk_modulus_GPa": {"HSE06": 199, "DD-r²SCAN": 209, "r²SCAN": 196}, "elastic_constants_in_HSE06_GPa": {"C11": 368, "C12": 134, "C13": 96, "C33": 402, "C44": 101, "C66": 117}, "band_gap_eV": {"HSE06": 3.22, "DD-r²SCAN": 3.81, "r²SCAN": 2.37}, "gap_under_pressure_meV_per_GPa": {"HSE06": 38.6, "DD-r²SCAN": 37.6, "r²SCAN": 35.7, "G₀W₀": 46.2}, "dipole_to_add_per_unit_charge_for_the_conduction_band_in_HSE06_eV": [5.9, 5.9, 11.2, 0.0, 0.0, 0.0]}, "states": [{"charge": 2, "net_spin_μB": 3, "structure_in_HSE06": {"point_group_within_0.04_Å": "m", "in_words": "One Mn has 3 N at 1.84 Å and 1 O at 2.09 Å, and lies on a site of Ga, which in the perfect crystal has 4 neighbours at a mean 1.95 Å. One O has 3 Ga at 2.01 to 2.03 Å and 1 Mn at 2.09 Å, and lies on a site of N, which in the perfect crystal has 4 neighbours at a mean 1.95 Å. The largest moments, in μB, are 3.06 on Mn.", "nearest_atoms_Å": ["Mn 0.00 -0.99 0.34", "O 0.00 0.99 -0.33", "N 0.00 -0.94 2.18", "N 1.52 -1.83 -0.26", "N -1.52 -1.83 -0.26", "Ga 1.66 1.91 0.34", "Ga -1.66 1.91 0.34", "Ga 0.00 0.96 -2.36"]}, "Bader_charges_and_volumes_in_HSE06": "Mn +1.66 e and 9.1 Å³; O -1.37 e and 13.1 Å³; the perfect host's Ga +1.69 e and 9.1 Å³; the perfect host's N -1.69 e and 13.7 Å³", "elastic_dipole_eV": {"HSE06": [2.2, 7.8, -4.3, -2.3, 0.0, 0.0], "DD-r²SCAN": [2.5, 8.3, -4.4, -2.3, 0.0, 0.0], "r²SCAN": [2.8, 8.2, -4.1, -2.2, 0.0, 0.0]}, "relaxation_volume_Å3": {"HSE06": 1.5, "DD-r²SCAN": 1.6, "r²SCAN": 1.9}, "relaxation_volume_with_the_Fermi_level_at_the_conduction_band_Å3": {"HSE06": 13.9, "DD-r²SCAN": 13.7, "r²SCAN": 13.3}, "slopes_of_the_formation_energy": {"meV_per_%_of_biaxial_strain": {"(0 0 1)": {"HSE06": -121, "DD-r²SCAN": -129, "r²SCAN": -129}}, "meV_per_%_of_strain_under_uniaxial_stress": {"[1 0 0]": {"HSE06": -4, "DD-r²SCAN": -5, "r²SCAN": -8}, "[1 1 0], [0 1 0]": {"HSE06": -60, "DD-r²SCAN": -63, "r²SCAN": -62}}}}, {"charge": 1, "net_spin_μB": 4, "structure_in_HSE06": {"point_group_within_0.04_Å": "m", "in_words": "One O has 3 Ga at 1.99 to 2.00 Å and 1 Mn at 2.15 Å, and lies on a site of N, which in the perfect crystal has 4 neighbours at a mean 1.95 Å. One Mn has 3 N at 1.92 to 1.93 Å and 1 O at 2.15 Å, and lies on a site of Ga, which in the perfect crystal has 4 neighbours at a mean 1.95 Å. The largest moments, in μB, are 3.72 on Mn.", "nearest_atoms_Å": ["Mn 0.89 0.51 0.33", "O -0.89 -0.51 -0.33", "N 0.82 0.47 2.25", "N 2.42 -0.52 -0.25", "N 0.76 2.35 -0.25", "Ga -0.81 -2.38 0.36", "Ga -2.46 0.49 0.36", "Ga -0.83 -0.48 -2.32"]}, "Bader_charges_and_volumes_in_HSE06": "O -1.38 e and 13.0 Å³; Mn +1.57 e and 9.9 Å³", "elastic_dipole_eV": {"HSE06": [5.0, 6.0, -4.0, 1.1, 2.0, -0.8], "DD-r²SCAN": [5.4, 6.4, -4.0, 1.1, 2.0, -0.8], "r²SCAN": [5.2, 6.1, -3.8, 1.1, 1.9, -0.8]}, "relaxation_volume_Å3": {"HSE06": 1.9, "DD-r²SCAN": 2.0, "r²SCAN": 2.0}, "relaxation_volume_with_the_Fermi_level_at_the_conduction_band_Å3": {"HSE06": 8.1, "DD-r²SCAN": 8.0, "r²SCAN": 7.7}, "slopes_of_the_formation_energy": {"meV_per_%_of_biaxial_strain": {"(0 0 1)": {"HSE06": -129, "DD-r²SCAN": -138, "r²SCAN": -131}}, "meV_per_%_of_strain_under_uniaxial_stress": {"[1 0 0], [1 1 0]": {"HSE06": -38, "DD-r²SCAN": -40, "r²SCAN": -38}, "[0 1 0]": {"HSE06": -56, "DD-r²SCAN": -59, "r²SCAN": -57}}}}, {"charge": 0, "net_spin_μB": 5, "structure_in_HSE06": {"point_group_within_0.04_Å": "m", "in_words": "One O has 3 Ga at 1.97 to 1.98 Å and 1 Mn at 2.17 Å, and lies 0.18 Å from a site of N, which in the perfect crystal has 4 neighbours at a mean 1.95 Å. One Mn has 3 N at 2.05 Å and 1 O at 2.17 Å, and lies on a site of Ga, which in the perfect crystal has 4 neighbours at a mean 1.95 Å. The largest moments, in μB, are 4.44 on Mn.", "nearest_atoms_Å": ["Mn 0.89 0.51 0.35", "O -0.89 -0.51 -0.35", "Ga -0.75 -2.34 0.36", "Ga -2.40 0.52 0.36", "Ga -0.75 -0.43 -2.33", "N 0.85 0.49 2.41", "N 2.54 -0.49 -0.33", "N 0.85 2.44 -0.33"]}, "Bader_charges_and_volumes_in_HSE06": "O -1.39 e and 12.9 Å³; Mn +1.35 e and 11.2 Å³", "elastic_dipole_eV": {"HSE06": [5.4, 5.1, 4.3, 0.1, 0.2, 0.3], "DD-r²SCAN": [5.7, 5.4, 4.5, 0.1, 0.2, 0.3], "r²SCAN": [4.9, 4.6, 4.0, 0.1, 0.2, 0.3]}, "relaxation_volume_Å3": {"HSE06": 4.0, "DD-r²SCAN": 4.0, "r²SCAN": 3.7}, "slopes_of_the_formation_energy": {"meV_per_%_of_biaxial_strain": {"(0 0 1)": {"HSE06": -84, "DD-r²SCAN": -89, "r²SCAN": -76}}, "meV_per_%_of_strain_under_uniaxial_stress": {"[1 0 0], [1 1 0]": {"HSE06": -31, "DD-r²SCAN": -32, "r²SCAN": -28}, "[0 1 0]": {"HSE06": -25, "DD-r²SCAN": -25, "r²SCAN": -21}}}}], "levels": [{"transition": "(+2/+1)", "above_the_valence_band_eV": {"HSE06": 0.29, "DD-r²SCAN": 0.45, "r²SCAN": 0.21}, "growth_of_its_distance_from_the_valence_band_meV_per_GPa": {"HSE06": 2, "DD-r²SCAN": 2, "r²SCAN": 1}, "growth_of_its_distance_from_the_conduction_band_meV_per_GPa": {"HSE06": 36, "DD-r²SCAN": 35, "r²SCAN": 35}}, {"transition": "(+1/0)", "above_the_valence_band_eV": {"HSE06": 1.09, "DD-r²SCAN": 1.26, "r²SCAN": 0.9}, "growth_of_its_distance_from_the_valence_band_meV_per_GPa": {"HSE06": 13, "DD-r²SCAN": 13, "r²SCAN": 10}, "growth_of_its_distance_from_the_conduction_band_meV_per_GPa": {"HSE06": 25, "DD-r²SCAN": 25, "r²SCAN": 25}}], "agreement_of_the_methods": "Each of the defect's volumes and slopes has 3 methods. Of the 16 that aren't close to zero, they agree on every sign, and their range is a median 6% of the largest size. They agree on the order of the charges' volumes.", "series_in_HSE06": {"hydrostatic_pressure": {"volume_change_%": [-1.5, 0.0, 1.5], "pressure_GPa": [3.09, 0.0, -2.88], "band_gap_eV": [3.341, 3.225, 3.11], "charge_+2": {"change_in_formation_energy_meV": [27, 0, -28], "the_same_at_the_conduction_band_meV": [259, 0, -258], "mean_distance_from_Mn_to_its_3_nearest_N_Å": [1.832, 1.84, 1.847], "mean_distance_from_O_to_its_3_nearest_Ga_Å": [2.008, 2.019, 2.03]}, "charge_+1": {"change_in_formation_energy_meV": [34, 0, -35], "the_same_at_the_conduction_band_meV": [151, 0, -150], "mean_distance_from_O_to_its_3_nearest_Ga_Å": [1.982, 1.993, 2.003], "mean_distance_from_Mn_to_its_3_nearest_N_Å": [1.921, 1.93, 1.939]}, "charge_0": {"change_in_formation_energy_meV": [74, 0, -74], "mean_distance_from_O_to_its_3_nearest_Ga_Å": [1.96, 1.971, 1.982], "mean_distance_from_Mn_to_its_3_nearest_N_Å": [2.037, 2.048, 2.059]}, "(+2/+1)_above_the_valence_band_eV": [0.298, 0.291, 0.284], "(+1/0)_above_the_valence_band_eV": [1.125, 1.085, 1.046]}, "biaxial_strain_on_(0 0 1)": {"strain_%": [-2.0, -1.0, 0.0, 1.0, 2.0], "stress_GPa": [-9.77, -4.71, 0.0, 4.37, 8.4], "volume_change_per_unit_strain": 1.52, "band_gap_eV": [3.321, 3.282, 3.225, 3.094, 2.944], "rise_of_the_valence_top_beyond_its_mean_slope_meV": [15, 4, 0, 62, 137], "charge_+2": {"change_in_formation_energy_meV": [243, 122, 0, -4, 6], "the_same_at_the_conduction_band_meV": [435, 236, 0, -266, -556], "mean_distance_from_Mn_to_its_3_nearest_N_Å": [1.825, 1.832, 1.84, 1.847, 1.855], "mean_distance_from_O_to_its_3_nearest_Ga_Å": [2.001, 2.01, 2.019, 2.027, 2.036]}, "charge_+1": {"change_in_formation_energy_meV": [254, 129, 0, -72, -140], "the_same_at_the_conduction_band_meV": [350, 186, 0, -203, -421], "mean_distance_from_O_to_its_3_nearest_Ga_Å": [1.977, 1.984, 1.993, 2.0, 2.008], "mean_distance_from_Mn_to_its_3_nearest_N_Å": [1.913, 1.921, 1.93, 1.939, 1.948]}, "charge_0": {"change_in_formation_energy_meV": [149, 80, 0, -89, -185], "mean_distance_from_O_to_its_3_nearest_Ga_Å": [1.954, 1.962, 1.971, 1.98, 1.989], "mean_distance_from_Mn_to_its_3_nearest_N_Å": [2.025, 2.036, 2.048, 2.06, 2.072]}, "(+2/+1)_above_the_valence_band_eV": [0.302, 0.298, 0.291, 0.222, 0.145], "(+1/0)_above_the_valence_band_eV": [0.98, 1.036, 1.085, 1.069, 1.04]}, "uniaxial_stress_along_[1 0 0]_unless_another_is_named": {"strain_%": [-1.0, 0.0, 1.0], "stress_GPa": [-3.15, 0.0, 3.02], "volume_change_per_unit_strain": 0.52, "band_gap_eV": [3.206, 3.225, 3.166], "rise_of_the_valence_top_beyond_its_mean_slope_meV": [39, 0, 36], "charge_+2": {"direction": ["[1 0 0]", null, "[1 1 0]"], "change_in_formation_energy_meV": [79, 0, 8], "the_same_at_the_conduction_band_meV": [41, 0, -110], "mean_distance_from_Mn_to_its_3_nearest_N_Å": [1.836, 1.84, 1.842], "mean_distance_from_O_to_its_3_nearest_Ga_Å": [2.013, 2.019, 2.02]}, "charge_+1": {"direction": ["[1 0 0]", null, "[0 1 0]"], "change_in_formation_energy_meV": [74, 0, -23], "the_same_at_the_conduction_band_meV": [55, 0, -82], "mean_distance_from_O_to_its_3_nearest_Ga_Å": [1.991, 1.993, 1.998], "mean_distance_from_Mn_to_its_3_nearest_N_Å": [1.928, 1.93, 1.934]}, "charge_0": {"direction": ["[0 1 0]", null, "[1 0 0]"], "change_in_formation_energy_meV": [22, 0, -33], "mean_distance_from_O_to_its_3_nearest_Ga_Å": [1.965, 1.971, 1.973], "mean_distance_from_Mn_to_its_3_nearest_N_Å": [2.043, 2.048, 2.052]}, "(+2/+1)_above_the_valence_band_eV": [0.286, 0.291, 0.26], "(+1/0)_above_the_valence_band_eV": [1.033, 1.085, 1.075]}}, "run_times": ["HSE06 relaxation and search for lower states of the perfect supercell, in the DFT code (300 atoms): 44 s on one H100.", "HSE06 relaxation and search for lower states, in the DFT code, 3 runs (300 atoms): 47 to 70 s each on one H100.", "HSE06 relaxations and searches for lower states under strain of the perfect supercell, in the DFT code, 5 runs (300 atoms): 83 to 145 s each on one H200.", "HSE06 relaxations and searches for lower states under strain, in the DFT code, 3 runs (300 atoms): 308 to 424 s each on one H100.", "DD-r²SCAN relaxation and search for lower states of the perfect supercell, in the DFT code (300 atoms): 58 s on one H200.", "DD-r²SCAN relaxation and search for lower states, in the DFT code, 3 runs (300 atoms): 62 to 87 s each on one H100.", "r²SCAN relaxation and search for lower states of the perfect supercell, in the DFT code (300 atoms): 103 s on 32 vCPUs (AMD EPYC).", "r²SCAN relaxation and search for lower states, in the DFT code, 3 runs (300 atoms): 271 to 456 s each on 32 vCPUs (AMD EPYC 9755, Intel Xeon)."]}